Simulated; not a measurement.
{"step": "cyclo[CCCHCHCH]* → CHCHCHCC*", "face": "δ-Ni₂Si(100)", "method": "r²SCAN+rVV10 single points in two plane-wave PAW programs, our DFT code and VASP 6.6.1 (at 600 eV, mostly on its GW or hard potentials, with real-space projectors and from a rough start in RPBE), on a saddle and the minima on its two sides, as rev-vdW-DF2 made them from a learned potential's path. They share the slab of 72 atoms, the k-mesh and the smearing. Both values are without spin, so that they can be compared. rev-vdW-DF2 found no moment at the saddle, though r²SCAN may have a lower, magnetic state. The minima needn't be the lowest states of the reactants and products, and a star marks what is adsorbed. This tests the programs, and says nothing of the functional's own error.", "bonded": {"before": "C to 1 Ni and 1 Si (×2); C to 1 Ni (×2)", "top": "C to 2 Ni and 1 Si; C to 1 Ni and 1 Si; C to 1 Ni (×2)", "after": "C to 2 Ni and 1 Si; C to 1 Ni and 1 Si; C to 1 Ni (×2)"}, "top_above_the_minimum_before_it_eV": {"our DFT code": 1.319, "VASP": 1.321, "difference": "0.002 eV, 0.2% of their mean size"}, "top_above_the_minimum_after_it_eV": {"our DFT code": 0.214, "VASP": 0.212, "difference": "0.002 eV, 0.9% of their mean size"}, "run_times": ["r²SCAN+rVV10 single point on a slab in our DFT code, with a search for lower electronic states, 3 runs (80 atoms): 114 to 340 s each on 16 vCPUs (AMD EPYC, Intel Xeon)."]}